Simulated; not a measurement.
{"material": "amorphous Ge₃₂As₂₈Se₂₄.₈Te₁₅.₂", "family": "chalcogenide glasses", "design": {"Ge": 32, "As": 28, "Sb": 0, "Si": 0, "Ga": 0, "chalcogens": {"Se": 62, "Te": 38}}, "nominal_atomic_percent": {"Ge": 32, "As": 28, "Se": 24.8, "Te": 15.2}, "method": "One small cell of this glass, which a learned potential quenched from the melt. r²SCAN-D3 in the DFT code relaxed the atoms without spin, in a cell whose volume the potential had set, and HSE06 was run on the result. A gap lies between a cell's highest filled and lowest empty levels at Γ. The gap without tail states leaves about four orbitals per hundred atoms out of each band. The formation energy is from the elements' crystals, with no correction. The quench is many orders of magnitude faster than any real melt's, and the glass has no hydrogen or pores, so a deposited film may be denser or lighter. This composition may crystallise or unmix when it is really melted. In tests r²SCAN-D3 lowered the potential's resting cells by 20 to 75 meV/atom, so the potential's structures are approximate.", "check_against_measurements": "None of these values has been checked against measurements.", "atoms_in_the_cell": {"As": 22, "Ge": 25, "Se": 19, "Te": 12}, "shows_crystalline_order": false, "formation_energy_ev_per_atom": -0.01, "r2scan_gap_ev": 0.533, "r2scan_gap_without_tail_states_ev": 1.323, "hse06_gap_ev": 0.721, "hse06_gap_without_tail_states_ev": 1.709, "relaxation": {"converged": true, "steps": 11, "energy_change_ev": -1.688, "largest_force_left_ev_per_angstrom": 0.041}, "structure_from_the_learned_potential": {"cubic_cell_side_angstrom": 13.129, "positions_angstrom": {"As": [[0.606, 5.036, 4.935], [11.618, 4.099, 5.869], [12.447, 6.5, 3.378], [11.991, 11.839, 3.394], [0.535, 7.997, 6.519], [11.207, 2.664, 3.89], [9.002, 5.325, 11.493], [2.198, 9.916, 10.708], [12.015, 8.475, 12.663], [6.353, 11.662, 0.105], [5.089, 11.012, 4.008], [3.046, 13.12, 12.686], [4.497, 11.637, 6.389], [8.513, 9.3, 11.653], [1.543, 6.599, 1.385], [0.479, 3.179, 3.304], [0.101, 8.71, 4.204], [10.458, 6.089, 4.949], [6.766, 5.531, 3.487], [0.379, 6.496, 12.322], [11.159, 9.949, 4.792], [10.509, 8.18, 10.682]], "Ge": [[4.289, 5.41, 3.801], [12.623, 12.529, 12.477], [12.133, 0.65, 4.904], [1.427, 4.393, 9.172], [4.931, 5.276, 10.122], [11.162, 10.384, 9.669], [13.012, 10.329, 11.355], [11.674, 10.744, 7.193], [6.429, 3.149, 7.437], [9.281, 11.581, 10.825], [12.81, 2.969, 11.288], [1.495, 11.845, 2.898], [2.382, 2.763, 7.415], [9.816, 2.112, 12.922], [2.98, 10.631, 12.916], [7.316, 12.791, 9.692], [7.339, 4.578, 0.019], [7.542, 11.153, 4.013], [5.114, 8.75, 4.944], [6.746, 12.429, 7.209], [6.058, 1.905, 9.576], [10.18, 12.788, 12.826], [7.359, 6.019, 9.768], [9.904, 11.924, 1.973], [2.259, 7.509, 11.076]], "Se": [[1.966, 3.617, 11.407], [12.834, 0.722, 10.506], [8.392, 0.124, 3.261], [4.373, 6.863, 11.881], [5.039, 9.691, 0.56], [7.143, 1.378, 6.002], [6.58, 6.474, 1.278], [8.258, 10.818, 6.269], [11.8, 3.393, 0.239], [1.077, 0.46, 0.971], [3.29, 7.565, 4.036], [12.181, 4.336, 9.437], [8.294, 2.948, 1.449], [5.515, 11.837, 10.971], [0.899, 10.292, 7.255], [7.153, 7.527, 4.826], [1.433, 9.863, 1.412], [2.223, 6.642, 8.837], [4.623, 9.372, 7.197]], "Te": [[9.122, 2.88, 10.51], [8.751, 9.613, 2.257], [5.402, 3.198, 11.882], [11.143, 7.405, 7.139], [7.245, 8.615, 9.485], [1.582, 1.37, 4.937], [11.288, 0.241, 7.261], [4.274, 4.377, 6.412], [4.886, 0.358, 1.338], [3.692, 0.912, 8.78], [2.975, 4.417, 1.688], [8.26, 4.997, 7.535]]}}, "structure_relaxed_by_dft": {"cubic_cell_side_angstrom": 13.129, "positions_angstrom": {"As": [[0.699, 5.121, 4.553], [11.823, 4.219, 5.76], [12.745, 6.755, 2.995], [11.872, 11.755, 3.49], [1.001, 8.13, 6.455], [10.994, 2.874, 3.819], [9.12, 5.245, 11.262], [2.249, 10.004, 10.763], [11.97, 8.636, 12.663], [6.253, 11.697, 0.139], [5.058, 11.098, 4.158], [2.806, 13.129, 12.734], [4.496, 11.555, 6.581], [8.445, 9.173, 11.576], [1.679, 6.988, 1.464], [0.271, 3.327, 2.892], [0.04, 8.84, 4.33], [10.531, 6.309, 5.53], [6.805, 5.476, 3.496], [0.322, 6.661, 12.487], [11.056, 9.914, 5.004], [10.524, 8.163, 10.692]], "Ge": [[4.307, 5.283, 3.881], [12.629, 12.55, 12.399], [12.025, 0.83, 4.7], [1.596, 4.401, 9.287], [4.862, 5.442, 9.897], [11.193, 10.336, 9.577], [13.025, 10.379, 11.28], [11.894, 10.913, 7.184], [6.474, 3.075, 7.592], [9.227, 11.427, 10.776], [12.81, 2.989, 11.296], [1.252, 10.995, 3.524], [2.27, 2.763, 7.402], [9.714, 1.955, 12.728], [2.898, 10.659, 13.054], [7.159, 12.732, 9.86], [7.441, 4.54, 12.956], [7.527, 11.151, 4.18], [5.157, 8.765, 4.951], [6.717, 12.313, 7.402], [5.86, 1.827, 9.695], [10.209, 12.648, 12.793], [7.383, 5.983, 9.588], [9.822, 11.812, 1.967], [2.214, 7.583, 11.142]], "Se": [[1.916, 3.701, 11.653], [12.828, 0.772, 10.46], [8.405, 0.064, 3.291], [4.456, 7.04, 11.731], [4.939, 9.827, 0.852], [7.103, 1.244, 6.193], [6.71, 6.339, 1.245], [8.31, 10.795, 6.416], [11.598, 3.3, 0.178], [0.871, 0.301, 1.035], [3.455, 7.517, 3.937], [12.282, 4.235, 9.37], [8.166, 2.76, 1.228], [5.517, 11.365, 10.98], [1.127, 10.408, 7.228], [7.187, 7.498, 4.724], [1.167, 9.86, 1.345], [2.032, 6.763, 8.935], [4.6, 9.203, 7.209]], "Te": [[9.119, 2.796, 10.33], [8.622, 9.546, 2.419], [5.295, 3.471, 11.73], [11.825, 7.304, 7.502], [7.548, 8.589, 9.213], [1.458, 1.445, 4.316], [11.616, 0.392, 7.193], [4.305, 4.406, 6.57], [4.824, 0.556, 1.134], [3.484, 0.961, 8.963], [2.906, 4.435, 1.794], [8.374, 4.921, 7.332]]}}, "run_times": ["a learned potential's quench at 0.5 K/ps in LAMMPS, 4 melts to a run, 4 runs (399 to 400 atoms): 7,209 to 7,844 s each on 4 vCPUs (AMD EPYC).", "a learned potential's quench of 6 small cells in LAMMPS (79 atoms): 376 s on 4 vCPUs (AMD EPYC).", "r²SCAN-D3 relaxation, 6 runs (78 to 80 atoms): 139 to 637 s each on 16 vCPUs (AMD EPYC, Intel Xeon).", "r²SCAN-D3 single point, 6 runs (78 to 80 atoms): 9 to 33 s each on 16 vCPUs (AMD EPYC, Intel Xeon).", "HSE06 single point, 6 runs (78 to 80 atoms): 30 to 69 s each on 16 vCPUs (AMD EPYC, Intel Xeon)."]}